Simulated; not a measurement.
{"formula": "Ba5PtSb2", "space_group": "Pnma", "property": "Bader charges", "method": {"name": "r²SCAN+rVV10, with Bader's analysis of the density", "program": "our DFT code", "known_error": "In our tests on over 100 crystals, our DFT code's and VASP's mean charges of an element differed by 0.01 e in the median, and by about 0.3 e at most, in perchlorates, where our DFT code's match a calculation with all the electrons."}, "notes": ["Sites are numbered by element in the order of the structure's list, and are given only where an element's atoms differ by 0.05 e or more.", "A Bader charge is not an oxidation state: in a salt it's usually smaller, and in an alloy it also counts how the atoms share the space.", "Our own script averages the atoms' charges, and gives any maximum of the density on a bond between two like atoms of a non-metal or metalloid to those atoms.", "The values leave out spin–orbit coupling."], "caution": "Some of these results are doubtful; see the notes after them.", "values": {"mean_charges_e": null}, "structure": {"cell": {"a": 13.669, "b": 10.268, "c": 8.851}, "sites": [["Ba", "4c", 0.0013, 0.25, 0.04], ["Ba", "4c", 0.199, 0.25, 0.6277], ["Ba", "4c", 0.2924, 0.25, 0.1471], ["Ba", "8d", 0.0751, 0.5233, 0.3102], ["Pt", "4c", 0.0113, 0.25, 0.4373], ["Sb", "8d", 0.1684, 0.0058, 0.9207]], "relaxed_in": "r²SCAN+rVV10", "starting_structure": "a guess, made by putting other elements into another crystal's structure, and relaxing or resizing it with learned potentials"}, "ground_state": {"method": "r²SCAN+rVV10", "program": "our DFT code", "energy_above_hull_meV_per_atom": 0, "magnetic_order": "ferromagnetic", "kind_of_order_is_decided_in_this_method": false}, "notes_on_the_results": {"notes": ["A run for this analysis departs from the ground state's: a moment differs by 0.26 μB. So one of the two isn't converged, or they are in different states. For that reason its figures, which follow, don't count as the crystal's values.", "Bader charges, in e, as each element's mean: Ba +1.12, Pt −1.88 and Sb −1.87.", "Where an element's atoms differ, their charges by site are: Ba1 +1.08, Ba2 +1.18, Ba3 +1.19 and Ba4 +1.09.", "The atoms' regions have mean volumes, in Å³, of: Ba 31.8, Pt 43.5 and Sb 54.0.", "The remaining notes are on the crystal's structure and ground state.", "The magnetic order is undecided, since the lowest states are too close to rank with confidence. DFT often gives a metal weak moments that the real one lacks, so this one's may not be real."]}, "run_times": {"this_property": ["Our DFT code, r²SCAN+rVV10 single point with Bader charges (32 atoms, 72 k-points, spin-polarised): 5.3 min on 16 vCPUs (Intel Xeon)."]}}